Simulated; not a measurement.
{"series": "Adsorption of NHx on AlN(10-10), with one OH on each top Al and one H on each top N", "what_changes": "the number of H", "about": "These values are gathered from the members' own records, and the series may have further members that aren't given here. A pair of members is compared in the methods that have both. The methods disagree on it if two put it in opposite orders, each by more than any stated margin, and it's otherwise too close to tell if one is within that margin. Signs are counted likewise. A percentage is null where the mean size is within the margin. Agreement between methods doesn't show that they're right.", "quantities": [{"quantity": "adsorption energy, in eV", "methods_and_checks": ["Plane-wave PAW DFT, with one adsorbate in a periodic slab's cell. A learned potential proposed the poses, r²SCAN+rVV10 relaxed the best, and the other functionals took its lowest structure, which they relaxed again on metals and left as it was elsewhere, so another form may be lower in them. Each value is for the lowest structure found in which the adsorbate stays whole, counted from the clean slab and the free adsorbate, and is negative for binding. A member that reacted in every start, or in effect in its lowest structure, is missing. Reactions weren't searched for and no barrier was calculated, so a member with no remark on a lower product may be only metastable too. Members can also differ in their cell, as each one's coverage shows, and unlike surfaces in their slab's thickness and in how fully they're ended."], "members": [{"member": "N", "note": "1.1 per nm²; N bonded to the surface's N at 1.39 Å, with 3 Al–N bonds of the slab opened, reaching below the outermost atoms; counted from a metastable form of the clean slab; its class is unchecked against measurements", "r²SCAN+rVV10": -1.73, "rev-vdW-DF2": -2.1, "RPBE-D3": -1.88, "HSE06-D3": -1.77, "ωB97M-V": -1.66}, {"member": "NH2", "note": "1.1 per nm²; hydrogen-bonded; counted from a metastable form of the clean slab; its class is unchecked against measurements", "r²SCAN+rVV10": -0.42, "rev-vdW-DF2": -0.36, "RPBE-D3": -0.36, "HSE06-D3": -0.39, "ωB97M-V": -0.39}, {"member": "NH3", "note": "1.1 per nm²; hydrogen-bonded; counted from a metastable form of the clean slab; its class is unchecked against measurements", "r²SCAN+rVV10": -0.49, "rev-vdW-DF2": -0.46, "RPBE-D3": -0.44, "HSE06-D3": -0.49, "ωB97M-V": -0.45}], "agreement": {"margin": 0.05, "all methods": {"on_each_member's_sign": {"agree": 3, "disagree": 0}, "on_each_pair's_order": {"agree": 3, "disagree": 0}}, "rev-vdW-DF2 against r²SCAN+rVV10": {"on_each_member's_sign": {"agree": 3, "disagree": 0}, "on_each_pair's_order": {"agree": 3, "disagree": 0}, "mean_difference": -0.0933, "mean_absolute_difference_as_percent_of_the_mean_size": 17.4, "mean_absolute_difference_in_changes_between_members_as_percent_of_their_mean_size": 32.8}, "RPBE-D3 against r²SCAN+rVV10": {"on_each_member's_sign": {"agree": 3, "disagree": 0}, "on_each_pair's_order": {"agree": 3, "disagree": 0}, "mean_difference": -0.0133, "mean_absolute_difference_as_percent_of_the_mean_size": 9.8, "mean_absolute_difference_in_changes_between_members_as_percent_of_their_mean_size": 16.0}, "HSE06-D3 against r²SCAN+rVV10": {"on_each_member's_sign": {"agree": 3, "disagree": 0}, "on_each_pair's_order": {"agree": 3, "disagree": 0}, "mean_difference": -0.00333, "mean_absolute_difference_as_percent_of_the_mean_size": 2.7, "mean_absolute_difference_in_changes_between_members_as_percent_of_their_mean_size": 5.3}, "ωB97M-V against r²SCAN+rVV10": {"on_each_member's_sign": {"agree": 3, "disagree": 0}, "on_each_pair's_order": {"agree": 3, "disagree": 0}, "mean_difference": 0.0467, "mean_absolute_difference_as_percent_of_the_mean_size": 5.3, "mean_absolute_difference_in_changes_between_members_as_percent_of_their_mean_size": 3.1}}}]}